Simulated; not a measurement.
{"formula": "YBi3V4O16", "space_group": "C222", "property": "infrared spectrum", "method": {"name": "r²SCAN, from the harmonic vibrations at Γ and the Born charges", "program": "dft", "known_error": "In our tests of r²SCAN on 200 measured infrared and Raman lines of 41 crystals, half of the frequencies were within 1.6% and nine in ten within 7%, soft ones worst, but no intensity was compared with a measurement."}, "notes": ["By symmetry, the optical modes are 14A, seen in Raman spectra alone; and 17B1 + 19B2 + 19B3, seen in both Raman and infrared spectra.", "Only a few kinds of bond are examined in naming a mode's motion, so it may also stretch others.", "The lines are at their harmonic, transverse frequencies. Stability away from Γ wasn't calculated. Intensities are areas, averaged over directions and for a mole of the formula as it's written. A relative one has the largest as 100, and is null where symmetry forbids the line. Brackets give the direction of the field that is absorbed. Only the main shares of the kinetic energy are given.", "The values leave out spin–orbit coupling.", "The remaining notes are on the crystal's structure and ground state.", "With spin–orbit coupling a gap in r²SCAN is usually too narrow, so it needn't be nearer the real one than the gap without."], "caution": "Some of these results are doubtful; see the notes after them.", "structure": {"cell": {"a": 6.401, "b": 10.256, "c": 10.285}, "sites": [["Y", "2a", 0, 0, 0], ["Bi", "2c", 0.5, 0, 0.5], ["Bi", "4k", 0.25, 0.25, 0.2472], ["V", "2b", 0, 0.5, 0], ["V", "2d", 0, 0, 0.5], ["V", "4k", 0.25, 0.25, 0.7556], ["O", "8l", 0.0811, 0.1574, 0.8463], ["O", "8l", 0.0814, 0.3408, 0.6635], ["O", "8l", 0.17, 0.0911, 0.4093], ["O", "8l", 0.174, 0.4106, 0.0893]], "relaxed_in": "r²SCAN", "starting_structure": "a guess, made by putting other elements into another crystal's structure, and relaxing or resizing it with learned potentials"}, "values": {"infrared_active_lines": 55, "strongest_line_cm-1": 753, "its_intensity_km_per_mol": 6553, "total_intensity_km_per_mol": 30744, "highest_polar_longitudinal_frequency_cm-1": 938, "lines": [{"frequency_cm-1": 53, "symmetry": "B3 (∥ a)", "relative_intensity": 0, "raman_active": true, "kinetic_energy": "Bi 91%"}, {"frequency_cm-1": 56, "symmetry": "B2 (∥ b)", "relative_intensity": 1, "raman_active": true, "kinetic_energy": "Bi 90%"}, {"frequency_cm-1": 63, "symmetry": "B2 (∥ b)", "relative_intensity": 2, "raman_active": true, "kinetic_energy": "Bi 75%"}, {"frequency_cm-1": 65, "symmetry": "B3 (∥ a)", "relative_intensity": 0, "raman_active": true, "kinetic_energy": "Bi 85%"}, {"frequency_cm-1": 78, "symmetry": "B3 (∥ a)", "relative_intensity": 0, "raman_active": true, "kinetic_energy": "O 100%", "motion": "turns VO₄ groups"}, {"frequency_cm-1": 82, "symmetry": "B1 (∥ c)", "relative_intensity": 2, "raman_active": true, "kinetic_energy": "Bi 88%"}, {"frequency_cm-1": 85, "symmetry": "B2 (∥ b)", "relative_intensity": 9, "raman_active": true, "kinetic_energy": "Bi 60%, O 18%"}, {"frequency_cm-1": 90, "symmetry": "B3 (∥ a)", "relative_intensity": 6, "raman_active": true, "kinetic_energy": "Bi 38%, Y 31%, O 19%"}, {"frequency_cm-1": 100, "symmetry": "B1 (∥ c)", "relative_intensity": 14, "raman_active": true, "kinetic_energy": "Bi 49%, O 28%, V 19%"}, {"frequency_cm-1": 104, "symmetry": "A", "relative_intensity": null, "raman_active": true, "kinetic_energy": "Bi 89%"}, {"frequency_cm-1": 127, "symmetry": "B2 (∥ b)", "relative_intensity": 3, "raman_active": true, "kinetic_energy": "O 61%, V 32%", "motion": "shifts VO₄ groups"}, {"frequency_cm-1": 129, "symmetry": "B3 (∥ a)", "relative_intensity": 0, "raman_active": true, "kinetic_energy": "O 86%", "motion": "turns VO₄ groups"}, {"frequency_cm-1": 130, "symmetry": "B1 (∥ c)", "relative_intensity": 0, "raman_active": true, "kinetic_energy": "O 66%, V 31%", "motion": "shifts VO₄ groups"}, {"frequency_cm-1": 137, "symmetry": "B3 (∥ a)", "relative_intensity": 34, "raman_active": true, "kinetic_energy": "O 58%, V 21%, Bi 17%", "motion": "shifts VO₄ groups"}, {"frequency_cm-1": 137, "symmetry": "B2 (∥ b)", "relative_intensity": 2, "raman_active": true, "kinetic_energy": "O 84%", "motion": "turns VO₄ groups"}, {"frequency_cm-1": 146, "symmetry": "B2 (∥ b)", "relative_intensity": 0, "raman_active": true, "kinetic_energy": "O 66%, V 25%", "motion": "shifts VO₄ groups"}, {"frequency_cm-1": 152, "symmetry": "B3 (∥ a)", "relative_intensity": 2, "raman_active": true, "kinetic_energy": "O 76%, V 22%", "motion": "shifts VO₄ groups"}, {"frequency_cm-1": 156, "symmetry": "B2 (∥ b)", "relative_intensity": 0, "raman_active": true, "kinetic_energy": "O 72%, V 26%", "motion": "shifts VO₄ groups"}, {"frequency_cm-1": 158, "symmetry": "B1 (∥ c)", "relative_intensity": 5, "raman_active": true, "kinetic_energy": "O 57%, V 23%, Y 18%"}, {"frequency_cm-1": 166, "symmetry": "B3 (∥ a)", "relative_intensity": 1, "raman_active": true, "kinetic_energy": "O 93%", "motion": "turns VO₄ groups"}, {"frequency_cm-1": 171, "symmetry": "A", "relative_intensity": null, "raman_active": true, "kinetic_energy": "O 59%, V 31%", "motion": "shifts VO₄ groups"}, {"frequency_cm-1": 176, "symmetry": "B2 (∥ b)", "relative_intensity": 7, "raman_active": true, "kinetic_energy": "Y 49%, O 40%"}, {"frequency_cm-1": 184, "symmetry": "B1 (∥ c)", "relative_intensity": 4, "raman_active": true, "kinetic_energy": "O 41%, Y 40%"}, {"frequency_cm-1": 192, "symmetry": "B3 (∥ a)", "relative_intensity": 10, "raman_active": true, "kinetic_energy": "O 49%, Y 28%, V 23%", "motion": "shifts VO₄ groups"}, {"frequency_cm-1": 197, "symmetry": "B2 (∥ b)", "relative_intensity": 0, "raman_active": true, "kinetic_energy": "O 89%", "motion": "turns VO₄ groups"}, {"frequency_cm-1": 201, "symmetry": "B1 (∥ c)", "relative_intensity": 0, "raman_active": true, "kinetic_energy": "O 87%", "motion": "turns VO₄ groups"}, {"frequency_cm-1": 209, "symmetry": "B3 (∥ a)", "relative_intensity": 0, "raman_active": true, "kinetic_energy": "O 81%", "motion": "turns VO₄ groups"}, {"frequency_cm-1": 214, "symmetry": "B2 (∥ b)", "relative_intensity": 0, "raman_active": true, "kinetic_energy": "O 71%, V 18%"}, {"frequency_cm-1": 221, "symmetry": "B1 (∥ c)", "relative_intensity": 1, "raman_active": true, "kinetic_energy": "O 67%, V 20%", "motion": "stretches Bi–O"}, {"frequency_cm-1": 231, "symmetry": "B3 (∥ a)", "relative_intensity": 2, "raman_active": true, "kinetic_energy": "O 58%, V 26%, Y 16%", "motion": "shifts VO₄ groups"}, {"frequency_cm-1": 232, "symmetry": "B2 (∥ b)", "relative_intensity": 1, "raman_active": true, "kinetic_energy": "O 81%", "motion": "turns VO₄ groups"}, {"frequency_cm-1": 233, "symmetry": "A", "relative_intensity": null, "raman_active": true, "kinetic_energy": "O 77%, V 23%", "motion": "turns VO₄ groups"}, {"frequency_cm-1": 239, "symmetry": "B1 (∥ c)", "relative_intensity": 0, "raman_active": true, "kinetic_energy": "O 71%, V 26%", "motion": "stretches Bi–O"}, {"frequency_cm-1": 258, "symmetry": "A", "relative_intensity": null, "raman_active": true, "kinetic_energy": "O 100%", "motion": "bends VO₄ groups"}, {"frequency_cm-1": 286, "symmetry": "B1 (∥ c)", "relative_intensity": 0, "raman_active": true, "kinetic_energy": "O 87%", "motion": "bends VO₄ groups"}, {"frequency_cm-1": 287, "symmetry": "A", "relative_intensity": null, "raman_active": true, "kinetic_energy": "O 99%", "motion": "bends VO₄ groups"}, {"frequency_cm-1": 288, "symmetry": "B2 (∥ b)", "relative_intensity": 0, "raman_active": true, "kinetic_energy": "O 84%, V 15%", "motion": "bends VO₄ groups"}, {"frequency_cm-1": 295, "symmetry": "B1 (∥ c)", "relative_intensity": 0, "raman_active": true, "kinetic_energy": "O 96%", "motion": "bends VO₄ groups"}, {"frequency_cm-1": 319, "symmetry": "B1 (∥ c)", "relative_intensity": 0, "raman_active": true, "kinetic_energy": "O 90%", "motion": "bends VO₄ groups"}, {"frequency_cm-1": 320, "symmetry": "B2 (∥ b)", "relative_intensity": 0, "raman_active": true, "kinetic_energy": "O 74%, V 25%", "motion": "bends VO₄ groups"}, {"frequency_cm-1": 320, "symmetry": "B3 (∥ a)", "relative_intensity": 0, "raman_active": true, "kinetic_energy": "O 75%, V 25%", "motion": "bends VO₄ groups"}, {"frequency_cm-1": 324, "symmetry": "A", "relative_intensity": null, "raman_active": true, "kinetic_energy": "O 92%", "motion": "bends VO₄ groups"}, {"frequency_cm-1": 332, "symmetry": "A", "relative_intensity": null, "raman_active": true, "kinetic_energy": "O 99%", "motion": "bends VO₄ groups"}, {"frequency_cm-1": 363, "symmetry": "B2 (∥ b)", "relative_intensity": 0, "raman_active": true, "kinetic_energy": "O 91%", "motion": "bends VO₄ groups"}, {"frequency_cm-1": 364, "symmetry": "B1 (∥ c)", "relative_intensity": 0, "raman_active": true, "kinetic_energy": "O 90%", "motion": "bends VO₄ groups"}, {"frequency_cm-1": 365, "symmetry": "A", "relative_intensity": null, "raman_active": true, "kinetic_energy": "O 100%", "motion": "bends VO₄ groups"}, {"frequency_cm-1": 401, "symmetry": "B1 (∥ c)", "relative_intensity": 0, "raman_active": true, "kinetic_energy": "O 92%", "motion": "bends VO₄ groups"}, {"frequency_cm-1": 402, "symmetry": "A", "relative_intensity": null, "raman_active": true, "kinetic_energy": "O 93%", "motion": "bends VO₄ groups"}, {"frequency_cm-1": 411, "symmetry": "B3 (∥ a)", "relative_intensity": 0, "raman_active": true, "kinetic_energy": "O 71%, V 28%", "motion": "bends VO₄ groups"}, {"frequency_cm-1": 421, "symmetry": "B2 (∥ b)", "relative_intensity": 0, "raman_active": true, "kinetic_energy": "O 75%, V 23%", "motion": "bends VO₄ groups"}, {"frequency_cm-1": 426, "symmetry": "B3 (∥ a)", "relative_intensity": 0, "raman_active": true, "kinetic_energy": "O 73%, V 26%", "motion": "bends VO₄ groups"}, {"frequency_cm-1": 429, "symmetry": "A", "relative_intensity": null, "raman_active": true, "kinetic_energy": "O 99%", "motion": "bends VO₄ groups"}, {"frequency_cm-1": 458, "symmetry": "B3 (∥ a)", "relative_intensity": 0, "raman_active": true, "kinetic_energy": "O 76%, V 23%", "motion": "bends VO₄ groups"}, {"frequency_cm-1": 750, "symmetry": "B2 (∥ b)", "relative_intensity": 81, "raman_active": true, "kinetic_energy": "O 61%, V 39%", "motion": "stretches V–O antisymmetrically"}, {"frequency_cm-1": 753, "symmetry": "B1 (∥ c)", "relative_intensity": 100, "raman_active": true, "kinetic_energy": "O 63%, V 36%", "motion": "stretches V–O antisymmetrically"}, {"frequency_cm-1": 758, "symmetry": "B2 (∥ b)", "relative_intensity": 19, "raman_active": true, "kinetic_energy": "O 60%, V 39%", "motion": "stretches V–O antisymmetrically"}, {"frequency_cm-1": 760, "symmetry": "B3 (∥ a)", "relative_intensity": 25, "raman_active": true, "kinetic_energy": "O 56%, V 43%", "motion": "stretches V–O antisymmetrically"}, {"frequency_cm-1": 780, "symmetry": "B1 (∥ c)", "relative_intensity": 5, "raman_active": true, "kinetic_energy": "O 65%, V 34%", "motion": "stretches V–O antisymmetrically"}, {"frequency_cm-1": 780, "symmetry": "B3 (∥ a)", "relative_intensity": 94, "raman_active": true, "kinetic_energy": "O 61%, V 39%", "motion": "stretches V–O antisymmetrically"}, {"frequency_cm-1": 784, "symmetry": "B2 (∥ b)", "relative_intensity": 4, "raman_active": true, "kinetic_energy": "O 66%, V 34%", "motion": "stretches V–O antisymmetrically"}, {"frequency_cm-1": 791, "symmetry": "B3 (∥ a)", "relative_intensity": 16, "raman_active": true, "kinetic_energy": "O 67%, V 33%", "motion": "stretches V–O antisymmetrically"}, {"frequency_cm-1": 805, "symmetry": "B3 (∥ a)", "relative_intensity": 9, "raman_active": true, "kinetic_energy": "O 66%, V 33%", "motion": "stretches V–O antisymmetrically"}, {"frequency_cm-1": 809, "symmetry": "B2 (∥ b)", "relative_intensity": 2, "raman_active": true, "kinetic_energy": "O 69%, V 31%", "motion": "stretches V–O antisymmetrically"}, {"frequency_cm-1": 853, "symmetry": "A", "relative_intensity": null, "raman_active": true, "kinetic_energy": "O 89%", "motion": "stretches V–O"}, {"frequency_cm-1": 861, "symmetry": "B1 (∥ c)", "relative_intensity": 0, "raman_active": true, "kinetic_energy": "O 92%", "motion": "stretches V–O"}, {"frequency_cm-1": 868, "symmetry": "A", "relative_intensity": null, "raman_active": true, "kinetic_energy": "O 98%", "motion": "stretches V–O symmetrically"}, {"frequency_cm-1": 881, "symmetry": "A", "relative_intensity": null, "raman_active": true, "kinetic_energy": "O 88%", "motion": "stretches V–O"}, {"frequency_cm-1": 882, "symmetry": "B1 (∥ c)", "relative_intensity": 0, "raman_active": true, "kinetic_energy": "O 80%, V 19%", "motion": "stretches V–O"}, {"frequency_cm-1": 886, "symmetry": "A", "relative_intensity": null, "raman_active": true, "kinetic_energy": "O 98%", "motion": "stretches V–O symmetrically"}]}, "ground_state": {"method": "r²SCAN", "program": "dft", "energy_above_hull_meV_per_atom": 3, "magnetic_order": "none"}, "notes_on_the_results": {"notes": ["The second strongest line, at 780 cm⁻¹, is 94% as strong as the strongest, so a small error could make them change places.", "The Born charges, as means over directions and each element's atoms, are 4.52 for Y, 5.68 for Bi, 4.04 for V and −2.36 for O. A line's dipole needn't follow from the mean Born charges, since their principal values run from 3.22 to 5.50 for V and from −4.91 to −0.60 for O.", "The remaining notes are on the crystal's structure and ground state.", "Without spin–orbit coupling, a wide gap in r²SCAN of an oxide of Bi is typically within about 10% of the measured edge of absorption."]}, "run_times": {"this_property": ["r²SCAN DFPT Γ-point phonons, permittivity and Born charges with their ground state (24 atoms, 32 k-points, further k-points of its own for the field's response): 92 s on 16 vCPUs (Intel Xeon)."]}}